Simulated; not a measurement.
{"material": "P2₁3 RuSi(110) on F-43m GaAs(110)", "family": "junctions of semiconductors and insulators", "design": {"substrate": "GaAs", "film": "RuSi", "fit": 1}, "method": "One abrupt interface between two stoichiometric slabs in vacuum, at 0 K, with the film strained to the substrate. Indices are on the axes of each space group's standard setting. Each crystal was relaxed beforehand in r²SCAN+rVV10 in VASP. The learned potential PET-MAD ranked its faces and endings, and with D3 chose the arrangement, and but for magnetic metals and some other magnets set the film's thinning and inner displacements and each slab's far face, which DFT holds as they are. r²SCAN+rVV10 in our DFT code (PAW, 480 eV, dipole correction) relaxed up to 6 Å on each side of the interface, and the same atoms of each slab alone, for up to three pairs of endings. The values are those of the pair with the highest work of separation less the cost of its two cuts, which is the potential's less what the bare slabs gain in DFT. Band edges are those of the unstrained bulk crystals in HSE06, plus any spin–orbit shift from r²SCAN in VASP, lined up by the atoms' potentials in each slab's middle, and followed to the interface along any field there.", "check_against_measurements": {"summary": "The valence offsets were compared with published measurements on 103 pairs, whatever face was measured, and the conduction offsets on 40, many of them derived from measured gaps. They were 0.91 and 0.93 eV off (root mean square). Half of the valence offsets were within 0.38 eV, but 19 missed by over 1 eV, and the worst by 3.9 eV. Sorted afterwards, those with a face that is said to be made neutral by a partly filled plane, or with a warning of a field, did no better than predicting no change, and those with a gap of over 6 eV were about 1.2 eV off. The work and the dipole are unchecked. About a fifth of the library was added after this comparison: most of its magnets, ordered alloys and semimetals, every crystal of over 24 atoms, and those with Pr, Nd or a noble gas.", "properties": {"valence offset": {"bar": "missed, with a mean error in a change of 0.92 eV, against a bar of 0.35 and 1.76 for predicting no change", "least_change_taken_as_resolved": "0.95 eV"}, "conduction offset": {"bar": "missed, with a mean error in a change of 0.70 eV, against a bar of 0.35 and 1.42 for predicting no change", "least_change_taken_as_resolved": "0.95 eV"}}}, "known_limit": "Our DFT code often warns that a k-mesh, which is shifted off Γ, lacks the crystal's symmetry. For 107 bulk crystals with that warning, the HSE06 gaps were within 0.1 eV of VASP's. Its effect on the slabs is untested.", "warnings": ["Nothing tests how far the two crystals would react in time, or whether this interface could be grown. Other faces, endings or oxygen contents can give very different values."], "caution": "Some of these results are doubtful; see the notes after them.", "substrate": {"formula": "GaAs", "space_group": "F-43m", "lattice_lengths_A": [5.65, 5.65, 5.65], "face": "(110)", "cells_in_the_ending": 1, "outer_planes_before_relaxing": "GaAs, GaAs at 2.0 Å", "on_the_relaxed_bare_face": "each element's outermost atom lies at a depth of 0.0 Å for As and 0.7 Å for Ga", "hse06_gap_eV": 1.31, "r2scan_rvv10_gap_without_spin_orbit_coupling_eV": 1.02, "spin_orbit_coupling_included": true, "bare_ionisation_energy_eV": 5.17, "bare_electron_affinity_eV": 3.86}, "film": {"formula": "RuSi", "space_group": "P2_13", "lattice_lengths_A": [4.701, 4.701, 4.701], "face": "(110)", "cells_in_the_ending": 1, "outer_planes_before_relaxing": "Si, RuSi at 0.6 Å, Ru₂ at 1.4 Å, RuSi at 2.2 Å", "on_the_relaxed_bare_face": "each element's outermost atom lies at a depth of 0.0 Å for Si and 0.6 Å for Ru", "note": "The lattice lengths are the unstrained crystal's, and the bare levels the strained film's.", "hse06_gap_eV": 0.7, "r2scan_rvv10_gap_without_spin_orbit_coupling_eV": 0.3, "spin_orbit_coupling_included": true, "bare_ionisation_energy_eV": 5.24, "bare_electron_affinity_eV": 4.54}, "fit": "2 cells of RuSi(110) on 3 of GaAs(110), with [1-10] along [1-1-2], in 67.7 Å² and 184 atoms; the film is strained by +4.1% and +4.1% in the plane and −2.9% along its normal", "values": {"valence_offset_eV": 0.59, "conduction_offset_eV": -0.02, "work_of_separation_J_per_m2": 1.85, "shortest_distance_across_A": 2.34, "interface_dipole_eV": 0.66, "alignment": "between types I and II, as the two conduction edges are nearly level"}, "standard_errors": {}, "definitions": {"valence_offset_eV": "The film's valence edge less the substrate's.", "conduction_offset_eV": "The film's conduction edge less the substrate's.", "work_of_separation_J_per_m2": "The energy to part the interface into two relaxed slabs, with the film still strained.", "shortest_distance_across_A": "The shortest distance between an atom of the substrate and one of the film.", "interface_dipole_eV": "How far joining raises the film's levels against the substrate's, from where a common vacuum level puts them."}, "search": ["the learned potential PET-MAD, with D3's dispersion, relaxed 32 placings, and has a work of separation of 2.03 J/m² for this one", "GaAs ends, before relaxing and in one cell of its face, in GaAs, GaAs at 2.0 Å", "RuSi ends, before relaxing and in one cell of its face, in Si, RuSi at 0.6 Å, Ru₂ at 1.4 Å, RuSi at 2.2 Å", "RuSi is chiral, and the search may have laid it in either hand"], "other_endings": [], "bonding": "shortest distance across 2.34 Å (Si–As, the film's atom first); contacts within 1.17 times their covalent radii and 0.7 Å of both atoms' shortest: Si–As 3.0 per nm² at 2.34–2.59 Å, Ru–As 7.4 per nm² at 2.50–2.64 Å, Ru–Ga 10.3 per nm² at 2.50–3.07 Å, Si–Ga 3.0 per nm² at 2.51–2.68 Å", "structure": {"cell_A": [[3.995, 5.65, 0.0], [-7.99, 5.65, 0.0], [0.0, 0.0, 60.48]], "symbols": "Ga As Ga As Ga As Ga As Ga As Ga As Ga As Ga As Ga As Ga As Ga As Ga As Ga As Ga As Ga As Ga As Ga As Ga As Ga As Ga As Ga As Ga As Ga As Ga As Ga As Ga As Ga As Ga As Ga As Ga As Ga As Ga As Ga As Ga As Ga As Ga As Si Ru Si Ru Ru Ru Si Si Si Ru Si Ru Ru Ru Si Si Si Ru Si Ru Ru Ru Si Si Si Ru Si Ru Ru Ru Si Si Si Ru Si Ru Ru Ru Si Si Si Ru Si Ru Ru Ru Si Si Si Ru Si Ru Ru Ru Si Si Si Ru Si Ru Ru Ru Si Si Si Ru Si Ru Ru Ru Si Si Si Ru Si Ru Ru Ru Si Si Si Ru Si Ru Ru Ru Si Si Si Ru Si Ru Ru Ru Si Si Si Ru Si Ru Ru Ru Si Si Si Ru Si Ru Ru Ru Si Si", "substrate_atoms": 72, "positions_from_the_learned_potential_A": [[-2.0, 8.07, 8.26], [-4.0, 6.88, 7.59], [-4.0, 5.66, 9.75], [-6.0, 4.25, 9.85], [-2.0, 8.46, 11.84], [-4.0, 7.04, 11.81], [-3.99, 5.65, 13.83], [-5.99, 4.24, 13.83], [-2.0, 8.47, 15.82], [-3.99, 7.06, 15.82], [-3.99, 5.65, 17.82], [-5.99, 4.24, 17.82], [-2.0, 8.47, 19.82], [-3.99, 7.06, 19.82], [-3.99, 5.65, 21.82], [-5.99, 4.24, 21.82], [-2.0, 8.47, 23.81], [-3.99, 7.06, 23.81], [-4.01, 5.63, 25.75], [-2.0, 9.87, 25.81], [-1.98, 8.41, 27.76], [-4.02, 7.07, 27.7], [-4.19, 5.62, 29.6], [-2.09, 9.66, 29.86], [-6.0, 8.07, 8.26], [-0.01, 1.23, 7.59], [-0.0, 0.01, 9.75], [1.99, 4.25, 9.85], [-5.99, 8.46, 11.84], [-0.0, 1.39, 11.81], [-7.99, 5.65, 13.83], [2.0, 4.24, 13.83], [2.0, 2.82, 15.82], [0.0, 1.41, 15.82], [0.0, 0.0, 17.82], [2.0, 4.24, 17.82], [2.0, 2.82, 19.82], [0.0, 1.41, 19.82], [-7.99, 5.65, 21.82], [2.0, 4.24, 21.82], [2.0, 2.82, 23.81], [0.0, 1.41, 23.81], [-7.97, 5.65, 25.81], [2.0, 4.27, 25.78], [1.96, 2.8, 27.71], [-0.0, 1.35, 27.88], [-4.03, 11.24, 29.93], [1.63, 4.28, 29.76], [-2.0, 2.42, 8.26], [-0.01, 6.88, 7.59], [-0.0, 5.66, 9.75], [-2.0, 4.25, 9.85], [-2.0, 2.81, 11.84], [-0.0, 7.04, 11.81], [0.0, 5.65, 13.83], [-2.0, 4.24, 13.83], [-2.0, 2.82, 15.82], [0.0, 7.06, 15.82], [0.0, 5.65, 17.82], [-2.0, 4.24, 17.82], [-2.0, 2.82, 19.82], [0.0, 7.06, 19.82], [0.0, 5.65, 21.82], [-2.0, 4.24, 21.82], [-2.0, 2.82, 23.81], [0.0, 7.06, 23.81], [0.01, 5.67, 25.86], [-1.98, 4.26, 25.81], [-1.97, 2.79, 27.74], [0.03, 7.06, 27.93], [0.46, 6.89, 30.41], [-2.17, 3.99, 29.87], [-4.63, 6.44, 52.89], [1.79, 2.73, 52.35], [-3.88, 9.29, 52.16], [-1.54, 8.33, 51.64], [-6.43, 5.53, 51.54], [-4.01, 7.16, 50.78], [-4.05, 4.54, 51.06], [2.22, 3.6, 50.23], [-2.67, 9.33, 49.8], [-0.04, 0.04, 49.21], [-5.73, 6.41, 49.24], [-3.51, 5.69, 48.43], [-4.53, 8.49, 48.37], [-6.02, 4.28, 47.63], [-2.02, 7.49, 47.61], [0.3, 0.91, 47.04], [-4.73, 6.5, 46.58], [1.97, 2.86, 45.98], [-3.73, 9.32, 46.0], [-1.51, 8.53, 45.21], [-6.53, 5.67, 45.17], [-4.02, 7.11, 44.41], [-4.01, 4.67, 44.38], [2.3, 3.74, 43.81], [-2.74, 9.33, 43.35], [-0.03, 0.04, 42.75], [-5.72, 6.49, 42.77], [-3.51, 5.71, 41.99], [-4.53, 8.5, 41.94], [-6.02, 4.28, 41.18], [-2.02, 7.49, 41.15], [0.3, 0.91, 40.58], [-4.73, 6.5, 40.12], [1.97, 2.86, 39.52], [-3.73, 9.32, 39.55], [-1.51, 8.53, 38.76], [-6.53, 5.67, 38.72], [-4.02, 7.11, 37.95], [-4.01, 4.67, 37.93], [2.3, 3.74, 37.35], [-2.74, 9.33, 36.89], [-0.03, 0.04, 36.29], [-5.72, 6.49, 36.32], [-3.51, 5.71, 35.58], [-4.53, 8.51, 35.48], [-5.98, 4.3, 34.58], [-2.02, 7.52, 34.73], [0.31, 0.88, 34.17], [-4.88, 6.59, 33.85], [1.83, 2.91, 33.11], [-3.81, 9.34, 32.94], [-1.69, 8.48, 32.04], [-6.69, 5.82, 32.18], [-4.09, 7.01, 31.69], [-4.28, 4.72, 32.12], [-6.04, 7.91, 30.87], [-0.64, 3.62, 52.89], [-2.21, 5.55, 52.35], [0.12, 6.46, 52.16], [2.45, 5.51, 51.64], [-2.44, 2.7, 51.54], [-0.02, 4.33, 50.78], [-0.05, 1.71, 51.06], [-1.77, 6.43, 50.23], [1.32, 6.5, 49.8], [-4.04, 2.87, 49.21], [-1.73, 3.58, 49.24], [0.48, 2.86, 48.43], [-0.53, 5.67, 48.37], [-2.02, 1.46, 47.63], [1.98, 4.67, 47.61], [-3.69, 3.74, 47.04], [-0.74, 3.68, 46.58], [-2.03, 5.69, 45.98], [0.27, 6.49, 46.0], [2.49, 5.71, 45.21], [-2.54, 2.85, 45.17], [-0.03, 4.28, 44.41], [-0.02, 1.84, 44.38], [-1.7, 6.56, 43.81], [1.26, 6.5, 43.35], [-4.03, 2.86, 42.75], [-1.73, 3.67, 42.77], [0.49, 2.88, 41.99], [-0.54, 5.67, 41.94], [-2.02, 1.46, 41.18], [1.98, 4.67, 41.15], [-3.69, 3.74, 40.58], [-0.74, 3.68, 40.12], [-2.03, 5.69, 39.52], [0.27, 6.49, 39.55], [2.49, 5.71, 38.76], [-2.54, 2.85, 38.72], [-0.03, 4.28, 37.95], [-0.02, 1.84, 37.93], [-1.7, 6.56, 37.35], [1.26, 6.5, 36.89], [-4.03, 2.86, 36.29], [-1.73, 3.67, 36.32], [0.46, 2.89, 35.57], [-0.52, 5.68, 35.52], [-2.02, 1.45, 34.6], [1.98, 4.69, 34.7], [-3.56, 3.67, 34.2], [-0.71, 3.74, 33.71], [-2.05, 5.66, 33.2], [0.23, 6.5, 33.07], [2.28, 5.64, 31.91], [-2.62, 2.91, 32.11], [-0.24, 4.38, 31.39], [-0.36, 1.95, 31.86], [-1.91, 6.3, 31.0]], "relaxed_positions_A": [[-2.0, 8.07, 8.26], [-4.0, 6.88, 7.59], [-4.0, 5.66, 9.75], [-6.0, 4.25, 9.85], [-2.0, 8.46, 11.84], [-4.0, 7.04, 11.81], [-3.99, 5.65, 13.83], [-5.99, 4.24, 13.83], [-2.0, 8.47, 15.82], [-3.99, 7.06, 15.82], [-3.99, 5.65, 17.82], [-5.99, 4.24, 17.82], [-2.0, 8.47, 19.82], [-3.99, 7.06, 19.82], [-3.99, 5.65, 21.82], [-5.99, 4.24, 21.82], [-2.0, 8.47, 23.81], [-3.99, 7.06, 23.81], [-4.01, 5.61, 25.75], [-2.0, 9.86, 25.81], [-1.97, 8.4, 27.76], [-4.01, 7.07, 27.67], [-4.19, 5.65, 29.6], [-2.08, 9.68, 29.8], [-6.0, 8.07, 8.26], [-0.01, 1.23, 7.59], [-0.0, 0.01, 9.75], [1.99, 4.25, 9.85], [-5.99, 8.46, 11.84], [-0.0, 1.39, 11.81], [-7.99, 5.65, 13.83], [2.0, 4.24, 13.83], [2.0, 2.82, 15.82], [0.0, 1.41, 15.82], [0.0, 0.0, 17.82], [2.0, 4.24, 17.82], [2.0, 2.82, 19.82], [0.0, 1.41, 19.82], [-7.99, 5.65, 21.82], [2.0, 4.24, 21.82], [2.0, 2.82, 23.81], [0.0, 1.41, 23.81], [-7.97, 5.65, 25.82], [2.0, 4.26, 25.78], [1.96, 2.8, 27.72], [-0.0, 1.35, 27.87], [-3.99, 11.26, 29.95], [1.6, 4.3, 29.77], [-2.0, 2.42, 8.26], [-0.01, 6.88, 7.59], [-0.0, 5.66, 9.75], [-2.0, 4.25, 9.85], [-2.0, 2.81, 11.84], [-0.0, 7.04, 11.81], [0.0, 5.65, 13.83], [-2.0, 4.24, 13.83], [-2.0, 2.82, 15.82], [0.0, 7.06, 15.82], [0.0, 5.65, 17.82], [-2.0, 4.24, 17.82], [-2.0, 2.82, 19.82], [0.0, 7.06, 19.82], [0.0, 5.65, 21.82], [-2.0, 4.24, 21.82], [-2.0, 2.82, 23.81], [0.0, 7.06, 23.81], [0.02, 5.67, 25.85], [-1.98, 4.26, 25.8], [-1.96, 2.81, 27.75], [0.06, 7.05, 27.92], [0.4, 6.91, 30.44], [-2.22, 3.98, 29.89], [-4.62, 6.49, 52.93], [1.8, 2.78, 52.39], [-3.86, 9.34, 52.2], [-1.52, 8.38, 51.69], [-6.42, 5.58, 51.58], [-4.0, 7.21, 50.82], [-4.03, 4.59, 51.1], [2.24, 3.65, 50.27], [-2.66, 9.38, 49.84], [-0.03, 0.09, 49.25], [-5.71, 6.46, 49.28], [-3.5, 5.74, 48.47], [-4.51, 8.54, 48.41], [-6.0, 4.33, 47.68], [-2.0, 7.54, 47.65], [0.32, 0.96, 47.08], [-4.72, 6.55, 46.62], [1.98, 2.91, 46.02], [-3.71, 9.37, 46.04], [-1.49, 8.58, 45.25], [-6.51, 5.72, 45.21], [-4.0, 7.15, 44.45], [-4.0, 4.72, 44.42], [2.32, 3.79, 43.85], [-2.72, 9.38, 43.39], [-0.01, 0.09, 42.79], [-5.71, 6.54, 42.82], [-3.49, 5.76, 42.03], [-4.52, 8.55, 41.98], [-6.0, 4.33, 41.22], [-2.0, 7.54, 41.2], [0.32, 0.96, 40.62], [-4.72, 6.55, 40.16], [1.98, 2.91, 39.56], [-3.71, 9.37, 39.59], [-1.49, 8.58, 38.8], [-6.51, 5.72, 38.76], [-4.0, 7.15, 37.99], [-4.0, 4.72, 37.97], [2.32, 3.79, 37.39], [-2.72, 9.38, 36.94], [-0.01, 0.09, 36.33], [-5.71, 6.54, 36.36], [-3.51, 5.76, 35.62], [-4.51, 8.55, 35.53], [-5.97, 4.31, 34.58], [-2.02, 7.54, 34.76], [0.31, 0.95, 34.21], [-4.91, 6.63, 33.9], [1.85, 2.93, 33.15], [-3.82, 9.37, 32.9], [-1.73, 8.49, 31.99], [-6.74, 5.88, 32.24], [-4.13, 6.97, 31.73], [-4.37, 4.72, 32.22], [-6.0, 7.92, 30.87], [-0.62, 3.67, 52.93], [-2.19, 5.6, 52.39], [0.14, 6.51, 52.2], [2.47, 5.56, 51.69], [-2.42, 2.75, 51.58], [-0.0, 4.38, 50.82], [-0.04, 1.76, 51.1], [-1.76, 6.48, 50.27], [1.34, 6.55, 49.84], [-4.02, 2.92, 49.25], [-1.71, 3.63, 49.28], [0.5, 2.91, 48.47], [-0.52, 5.72, 48.41], [-2.01, 1.5, 47.68], [2.0, 4.72, 47.65], [-3.68, 3.79, 47.08], [-0.72, 3.73, 46.62], [-2.01, 5.74, 46.02], [0.29, 6.54, 46.04], [2.5, 5.76, 45.25], [-2.52, 2.9, 45.21], [-0.01, 4.33, 44.45], [-0.0, 1.89, 44.42], [-1.68, 6.61, 43.85], [1.27, 6.55, 43.39], [-4.01, 2.91, 42.79], [-1.71, 3.72, 42.82], [0.5, 2.93, 42.03], [-0.52, 5.72, 41.98], [-2.01, 1.5, 41.22], [2.0, 4.72, 41.2], [-3.68, 3.79, 40.62], [-0.72, 3.73, 40.16], [-2.01, 5.74, 39.56], [0.29, 6.54, 39.59], [2.5, 5.76, 38.8], [-2.52, 2.9, 38.76], [-0.01, 4.33, 37.99], [-0.0, 1.89, 37.97], [-1.68, 6.61, 37.39], [1.27, 6.55, 36.94], [-4.01, 2.91, 36.33], [-1.71, 3.72, 36.36], [0.45, 2.94, 35.59], [-0.5, 5.73, 35.57], [-2.03, 1.47, 34.63], [1.98, 4.71, 34.75], [-3.52, 3.73, 34.26], [-0.74, 3.71, 33.71], [-2.05, 5.63, 33.26], [0.22, 6.51, 33.08], [2.29, 5.64, 31.93], [-2.67, 2.91, 32.13], [-0.28, 4.41, 31.41], [-0.37, 1.96, 31.8], [-1.96, 6.29, 31.04]], "largest_force_eV_per_A": 0.07}, "notes_on_the_results": {"warnings": ["Alone, the slab of RuSi has states deep in its gap, as a face that isn't fully reconstructed does. Its bare levels, the dipole and the work may therefore be far from a real surface's, and so may the line-up where the crystals hardly bond.", "The joined cell has next to no gap in r²SCAN, so the offsets depend on how the states there are filled.", "The joined cell has rearranged, moving an atom of Ga in GaAs by 1.5 Å and an atom of Si in RuSi by 1.6 Å, and another search could end elsewhere."]}, "run_times": ["structure search with the learned potential PET-MAD and D3 (184 atoms): 307 s on 16 vCPUs (Intel Xeon).", "r²SCAN+rVV10 potentials and edges of a bulk crystal in our DFT code, 2 runs (2 to 8 atoms): 6 to 9 s each on 16 vCPUs (AMD EPYC, Intel Xeon).", "HSE06 band edges of a bulk crystal in our DFT code, 2 runs (2 to 8 atoms): 9 to 11 s each on 16 vCPUs (AMD EPYC, Intel Xeon).", "r²SCAN+rVV10 relaxation of a slab in our DFT code, 3 runs (72 to 184 atoms): 30 to 445 s each on 16 vCPUs (AMD EPYC).", "r²SCAN+rVV10 single point of a slab in our DFT code, 3 runs (72 to 184 atoms): 42 to 374 s each on 16 vCPUs (AMD EPYC)."]}